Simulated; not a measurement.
{"property": "binding of a point defect to a dislocation", "host": "Nb", "host_structure": "bcc", "dislocation": "1/2⟨111⟩ edge dislocation", "burgers_vector": "1/2⟨111⟩, 2.83 Å long", "line": "⟨112⟩", "glide_plane": "{110}", "defect": "Fe in place of Nb", "series": ["Substitutes for Nb, and its vacancy, at the 1/2⟨111⟩ edge dislocation in Nb, by defect", "Fe in place of Nb at the dislocations of Nb, by dislocation", "Substitutional Fe at the 1/2⟨111⟩ edge dislocation in bcc elements, by host"], "definition": "The defect's energy in the perfect crystal less that at its best place found at the core, each over the same cell without it, so that a positive value means attraction. The defect is defined by the atoms added and removed, and may take any shape.", "cell": "A periodic cell of 414 atoms, 8.0 Å long along the line, has two straight dislocations of opposite sign. Each lies 20 Å from the nearest other, and the cell was strained to cancel its mean normal stresses across the line, which leaves shear stresses of up to 0.2 GPa. One dislocation takes the defect.", "method": "Plane-wave PAW DFT in our DFT code, at 0 K, with no vibrations or spin–orbit coupling. Every run has a cutoff of 330 eV (the middle of its fade, and below the program's default for many elements) and Gaussian smearing of 0.25 eV. PBEsol relaxed the structures, at its own lattice. The values in r²SCAN and RPBE are single points on those, scaled to each one's own volume. Each supercell's energy follows our DFT code's search for lower electronic states, magnetic ones included. The reference is a perfect supercell of 216 atoms with the same length along the line. Forces are under 0.02 eV/Å, with the atoms over 11 Å across the line from the defect held, on a 1×1×2 k-mesh that is shifted by a quarter step. Half-shifted meshes of 2×2×8 and 3×3×8 in the two cells, run from the same moments with no new search, change PBEsol's binding by +0.02 eV, which is added to each method's value. They also decide between places within 0.08 eV.", "search": "At the core the learned potential PET-OMat made 47 relaxations, from unlike sites and from random leaps. DFT relaxed 6 structures: the lowest of those and some sites picked for their strain or bonding. The perfect crystal was searched likewise, with 1 in DFT.", "known_errors": "This kind of calculation narrowly missed its check against measurements. r²SCAN gave 9 of 13 bindings within a factor of 1.5 (median error 18%), while H in Al, N in Fe, O in Ta and Ag in Al were 36 to 70% too weak. Differences between like cases had 13 of 16 signs right, but a median error of 53%, where 50% was allowed. That covers only the hosts Al, Fe, Ni, Cu, Ag, Ta and W. In a test with embedded-atom potentials, this cell bound a vacancy 8% more strongly in W and 2% more strongly in Fe than a cell over twice as wide. In 5 DFT repeats, a line at least half as long again changed the binding by 0.015 eV (3%) on average. In 11 random cases, a search twice as wide and from another seed changed none by over 0.03 eV (3%). On nine bindings in Al, Cu, Mo and W, eight of them in smaller cells, r²SCAN in VASP differed by 0.012 eV (2%) on average, and by at most 0.035 eV (9%). On 27 in Al, Nb and Ta it differed by 0.029 eV (4%) on average, and most for Fe, whose moments differed too: by 0.12 eV (14%) in Ta, and by 0.23 eV in Nb, where our DFT code found no binding. In 58 tests of r²SCAN, PBEsol and RPBE on small cells, these settings gave forces within 0.5% of those at 600 eV with the default cores.", "binding_energy_eV": {"PBEsol": 0.7, "r²SCAN": 0.54, "RPBE": 0.62}, "agreement": "All find attraction. They span 0.16 eV, or 26% of their mean size.", "by_place": {"about": "PBEsol's binding at each unlike place that it relaxed, on the relaxations' mesh, plus the finer meshes' change of the best place's binding. So the other rows can be 0.1 eV off.", "columns": ["x from the core's middle (Å)", "y", "the clean site's volume (% over the crystal's)", "nearest atoms", "binding (eV)"], "rows": [[-0.1, -0.9, -3.1, "8 Nb at 2.39–2.93 Å", 0.7], [0.8, -0.9, -3.5, "8 Nb at 2.39–2.97 Å", 0.68], [-1.0, -0.9, -3.5, "7 Nb at 2.38–2.87 Å", 0.66], [-1.9, -0.8, -3.3, "7 Nb at 2.39–2.82 Å", 0.58], [13.4, 0.0, 0.1, "14 Nb at 2.73–3.27 Å", -0.04, "between the dislocations"], [0.4, 2.0, 12.2, "8 Nb at 2.55–3.15 Å", -0.61]]}, "structures_in_PBEsol": {"about": "Of the main states. Atoms are given in Å from the guest, with z along the line, and at the core y normal to {110}. The crystal's nearest neighbours are 2.83 Å apart. A Löwdin charge depends on its basis, and suits only a comparison of the two places.", "clean_core": {"atoms_unlike_the_crystal's_by_common_neighbour_analysis_in_8.02_ang_of_line": {"other": 13}}, "at_the_core": {"ang_from_the_core's_middle": 0.9, "side": "the extra half-plane's (compressed)", "clean_site's_Voronoi_volume_percent_over_the_crystal's": -3.1, "nearest_atoms": "8 Nb at 2.39–2.93 Å", "ang_off_its_site": 0.25, "host_atoms_that_moved_over_0.3_bonds": 0, "Lowdin_charge_e": 0.34, "moment_added_to_the_cell_muB": 0.0, "atoms": ["Fe 0.00 0.00 0.00", "Nb 2.36 0.39 0.07", "Nb -2.36 0.41 -0.06", "Nb -0.88 -2.09 1.31", "Nb 0.87 -2.10 -1.31", "Nb -0.82 0.19 -2.70", "Nb 0.82 0.19 2.70", "Nb 0.45 2.58 1.31", "Nb -0.46 2.58 -1.31", "Nb 1.67 0.30 -2.54", "Nb -1.67 0.32 2.55", "Nb -1.82 -2.10 -1.32", "Nb 1.81 -2.11 1.33", "Nb 2.72 2.82 -1.29", "Nb -2.73 2.84 1.31"]}, "in_the_perfect_crystal": {"nearest_atoms": "14 Nb at 2.74–3.25 Å", "ang_off_its_site": 0.0, "host_atoms_that_moved_over_0.3_bonds": 0, "Lowdin_charge_e": 0.34, "moment_added_to_the_cell_muB": 0.0, "atoms": ["Fe 0.00 0.00 0.00", "Nb 0.92 -2.23 -1.29", "Nb -0.91 2.24 1.29", "Nb -0.92 -2.24 1.30", "Nb 0.92 2.24 -1.30", "Nb 2.75 0.00 0.01", "Nb -2.75 0.00 -0.01", "Nb -0.91 0.00 -2.62", "Nb 0.91 0.00 2.62", "Nb -1.87 -2.29 -1.34", "Nb 1.87 -2.29 1.34", "Nb -1.87 0.00 2.66", "Nb 1.87 2.29 1.34", "Nb -1.87 2.29 -1.34", "Nb 1.87 0.00 -2.66"]}}, "run_times": ["PBEsol relaxation of the host alone in the dipole's cell, with a search for lower electronic states, in our DFT code (414 atoms): 116 s on one H200.", "a search of a defect's sites and shapes, with the learned potential PET-OMat, 2 runs (216 to 414 atoms): 70 to 123 s each on 16 vCPUs (AMD EPYC).", "PBEsol relaxation of the defect in the dipole's cell, with a search for lower electronic states, in our DFT code, 6 runs (414 atoms): 80 to 95 s each on one H100.", "PBEsol single point of the host alone in the dipole's cell, on a finer mesh, in our DFT code (414 atoms): 38 s on one H200.", "PBEsol single point of the defect in the dipole's cell, on a finer mesh, in our DFT code, 3 runs (414 atoms): 36 to 37 s each on one H100.", "r²SCAN single point of the defect in the dipole's cell, with a search for lower electronic states, in our DFT code (414 atoms): 74 s on one H100.", "r²SCAN single point of the host alone in the dipole's cell, with a search for lower electronic states, in our DFT code (414 atoms): 129 s on one H200.", "RPBE single point of the defect in the dipole's cell, with a search for lower electronic states, in our DFT code (414 atoms): 73 s on one H100.", "RPBE single point of the host alone in the dipole's cell, with a search for lower electronic states, in our DFT code (414 atoms): 71 s on one H200.", "PBEsol relaxation of the host alone in the perfect supercell, with a search for lower electronic states, in our DFT code (216 atoms): 700 s on 16 vCPUs (AMD EPYC).", "PBEsol relaxation of the defect in the perfect supercell, with a search for lower electronic states, in our DFT code (216 atoms): 29 s on one H100.", "PBEsol single point of the host alone in the perfect supercell, on a finer mesh, in our DFT code (216 atoms): 21 s on one H100.", "PBEsol single point of the defect in the perfect supercell, on a finer mesh, in our DFT code (216 atoms): 23 s on one H100.", "r²SCAN single point of the defect in the perfect supercell, with a search for lower electronic states, in our DFT code (216 atoms): 26 s on one H100.", "r²SCAN single point of the host alone in the perfect supercell, with a search for lower electronic states, in our DFT code (216 atoms): 1,502 s on 16 vCPUs (AMD EPYC).", "RPBE single point of the defect in the perfect supercell, with a search for lower electronic states, in our DFT code (216 atoms): 30 s on one H100.", "RPBE single point of the host alone in the perfect supercell, with a search for lower electronic states, in our DFT code (216 atoms): 779 s on 16 vCPUs (AMD EPYC)."]}